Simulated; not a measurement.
{"formula": "LaYB12", "space_group": "Fm-3m", "property": "orbital make-up of the electronic states", "method": {"name": "r²SCAN, with Löwdin's projections of the states", "program": "our DFT code", "known_error": "In our tests on 61 crystals, our DFT code and VASP agreed within 0.05 eV on a centre and 1 point on a share nine times in ten, but another choice of orbitals often changes a share by 10 to 60% of itself, and typically moves a centre by 0.1 eV, or by 0.3 for an early metal's d and 0.7 for a metal's p."}, "notes": ["Our DFT code projects the states on free atoms' orbitals, made orthogonal by Löwdin's method, and our own script averages over energy, so counts and shares are approximate.", "A shell's centre is the mean energy of the middle 80% of its filled states, over all its element's atoms, and its marks are the means around their 10% and 90% points. Its count includes its share of the bonds, so a formally empty shell has one too.", "Energies are from the Fermi level, and states are counted down to −12 eV, or −17 for La 5d, Y 4d and B 2p. A shell may have gaps between its marks, so its centre is a mean and needn't be a level. Weight in a distant band can pull a mark far out, and the centre too.", "Densities of states are of both spins, and are converged to about 5%, except beside narrow peaks and in dips. Those at the Fermi level are averaged over about 0.1 eV, so beside a steep edge they take in its tail.", "The rest of the states lies in shells that aren't named, such as most elements' outer s, or in no orbital, as between the atoms. Most metals' empty p shells aren't projected on, so their neighbours' counts and shares take in part of that weight.", "The d shells of La and Y are wide enough to take in part of the neighbours' states, so their weight in the filled states and at the Fermi level can be too high.", "The f shell of La is empty in the free atom, so its count is mixed in from other states, and its weight in the filled states and at the Fermi level depends much on the projection."], "values": {"filled_shells": {"La 5d": {"electrons_per_atom": 1.6, "centre_eV": -5.1, "lower_mark_eV": -10.6, "upper_mark_eV": -0.7}, "La 4f": {"electrons_per_atom": 0.3, "centre_eV": -2.69, "lower_mark_eV": -6.8, "upper_mark_eV": -0.2}, "Y 4d": {"electrons_per_atom": 1.6, "centre_eV": -4.34, "lower_mark_eV": -9.9, "upper_mark_eV": -0.5}, "B 2p": {"electrons_per_atom": 2.4, "centre_eV": -6.03, "lower_mark_eV": -12.1, "upper_mark_eV": -2.9}}, "states_at_the_fermi_level_per_eV_per_atom": 0.12, "mean_states_per_eV_per_atom_in_ranges_from_the_fermi_level": {"−1.5 to 0 eV": 0.077, "−0.3 to 0 eV": 0.11, "0 to 0.3 eV": 0.13, "0 to 1.5 eV": 0.24}, "shares_at_the_fermi_level_percent": {"B 2p": 45, "Y 4d": 23, "La 5d": 18, "La 4f": 10, "the rest": 4}, "states_at_the_fermi_level_per_eV_per_atom_of_its_element": {"La 5d": 0.29, "La 4f": 0.17, "Y 4d": 0.39, "B 2p": 0.064}}, "structure": {"cell": {"a": 8.244}, "sites": [["La", "4a", 0, 0, 0], ["Y", "4b", 0.5, 0.5, 0.5], ["B", "48g", 0.0997, 0.25, 0.25]], "relaxed_in": "r²SCAN", "starting_structure": "a guess, made by putting other elements into another crystal's structure, and relaxing or resizing it with learned potentials"}, "ground_state": {"method": "r²SCAN", "program": "our DFT code", "energy_above_hull_meV_per_atom": 10, "magnetic_order": "none"}, "notes_on_the_results": {"notes": ["Within 1.5 eV of the Fermi level the density of states, per eV and atom and averaged over about 0.1 eV, is highest (0.40) at the upper end of that range. Within 1.5 eV of the Fermi level it is lowest (0.046) at the lower end of that range."]}, "run_times": {"this_property": ["Our DFT code, r²SCAN single point with density of states (14 atoms, 8×8×8 k-mesh, 14×14×14 k-mesh for the density of states): 9 s on 16 vCPUs (AMD EPYC)."]}}